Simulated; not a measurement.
{"material": "Fm-3m LaSe(100) on P6₃mc GaN(10-10)", "family": "metals on semiconductors and insulators", "design": {"substrate": "GaN", "film": "LaSe", "fit": 1}, "method": "One abrupt interface between two stoichiometric slabs in vacuum, at 0 K, with the film strained to the substrate. Indices are on the axes of each space group's standard setting. Each crystal was relaxed beforehand in r²SCAN+rVV10 in VASP. The learned potential PET-MAD ranked its faces and endings, and with D3 chose the arrangement, and but for magnetic metals and some other magnets set the film's thinning and inner displacements and each slab's far face, which DFT holds as they are. r²SCAN+rVV10 in our DFT code (PAW, 480 eV, dipole correction) relaxed up to 6 Å on each side of the interface, and the same atoms of each slab alone, for up to three pairs of endings. The values are those of the pair with the highest work of separation less the cost of its two cuts, which is the potential's less what the bare slabs gain in DFT. Band edges are those of the unstrained bulk crystals in HSE06, plus any spin–orbit shift from r²SCAN in VASP, lined up by the atoms' potentials in each slab's middle, and followed to the interface along any field there.", "check_against_measurements": {"summary": "The barriers were compared with published measurements on 249 pairs, whatever face was measured and with a pair's two barriers related by its measured gap, and were 0.45 eV off for electrons and 0.53 for holes (root mean square), with the largest misses on wide gaps. Their differences between two substrates under one metal beat predicting none, though for electrons only narrowly without the gaps of over 5 eV, but those between two metals on one substrate didn't: they were 0.44 eV off against 0.38, though 70% of those measured at 0.2 eV or more had the right sign. The works were compared with those of 62 pairs, mostly from liquid drops on ceramics or glass and then raised by 28% (the median by which the solid metals' calculated surface energies exceed their liquids' measured surface tensions), and were 0.76 J/m² too high on average, most of all on nitrides, SiC and diamond, and their differences were worse than predicting none (1.04 against 0.54 J/m²). The dipole is unchecked. Where two metals' barriers were calculated to differ by 0.65 eV or more, the measured difference was typically a third of that, so a ranking of metals is the calculation's, and may not hold in real contacts. The 25 electron barriers that were calculated at 0.6 eV or less, with 1.5 eV or more for holes, were 0.5 eV too low on average. About a fifth of the library was added after this comparison: most of its magnets, ordered alloys and semimetals, every crystal of over 24 atoms, and those with Pr, Nd or a noble gas. Eleven electron barriers with those metals, seven of them Cr's, were then 0.77 eV off, or 0.43 without Cr on BN, which was 2.2 eV too low. Three more were stopped unfinished.", "properties": {"electron barrier": {"bar": "missed, with an error in a change of substrate of 0.63 eV, against a bar of 0.40 and 1.31 for predicting no change", "least_change_taken_as_resolved": "0.65 eV"}, "hole barrier": {"bar": "missed, with an error in a change of substrate of 0.80 eV, against a bar of 0.40 and 1.71 for predicting no change", "least_change_taken_as_resolved": "0.8 eV"}}, "failed": {"a barrier's change between two metals on one substrate": "an error of 0.44 eV, against a bar of 0.40 and 0.38 for predicting no change", "work of separation": "an error in a change of 1.04 J/m², against a bar of 0.45 and 0.54 for predicting no change"}}, "known_limit": "Against measurements of liquid metals on crystals with a gap, this method's works of separation did worse than predicting no change. They are those of ideal, clean faces, and can be many times the measured ones, above all on diamond, SiC and nitrides.", "warnings": ["Nothing tests how far the two crystals would react in time, or whether this interface could be grown. Other faces, endings or oxygen contents can give very different values."], "substrate": {"formula": "GaN", "space_group": "P6_3mc", "lattice_lengths_A": [3.182, 3.182, 5.183], "face": "(10-10)", "cells_in_the_ending": 1, "outer_planes_before_relaxing": "GaN, GaN at 0.9 Å, GaN at 2.8 Å", "on_the_relaxed_bare_face": "each element's outermost atom lies at a depth of 0.0 Å for N and 0.2 Å for Ga", "hse06_gap_eV": 3.2, "r2scan_rvv10_gap_without_spin_orbit_coupling_eV": 2.32, "spin_orbit_coupling_included": true, "bare_ionisation_energy_eV": 6.54, "bare_electron_affinity_eV": 3.34}, "film": {"formula": "LaSe", "space_group": "Fm-3m", "lattice_lengths_A": [6.083, 6.083, 6.083], "face": "(100)", "cells_in_the_ending": 1, "outer_planes_before_relaxing": "LaSe, LaSe at 3.0 Å", "on_the_relaxed_bare_face": "each element's outermost atom lies at a depth of 0.0 Å for Se and 0.3 Å for La", "note": "The lattice lengths are the unstrained crystal's, and the bare levels the strained film's.", "bare_work_function_eV": 2.23}, "fit": "5 cells of LaSe(100) on 6 of GaN(10-10), with [001] along [1-210], in 99.0 Å² and 208 atoms; the film is strained by +4.6% and +2.2% in the plane and −1.1% along its normal", "values": {"electron_barrier_eV": 0.86, "hole_barrier_eV": 2.34, "work_of_separation_J_per_m2": 1.49, "shortest_distance_across_A": 2.48, "interface_dipole_eV": -1.97}, "standard_errors": {}, "definitions": {"electron_barrier_eV": "The substrate's conduction edge less the Fermi level.", "hole_barrier_eV": "The Fermi level less the substrate's valence edge.", "work_of_separation_J_per_m2": "The energy to part the interface into two relaxed slabs, with the film still strained.", "shortest_distance_across_A": "The shortest distance between an atom of the substrate and one of the film.", "interface_dipole_eV": "How far joining raises the film's levels against the substrate's, from where a common vacuum level puts them."}, "search": ["the learned potential PET-MAD, with D3's dispersion, relaxed 32 placings, and has a work of separation of 1.51 J/m² for this one", "GaN ends, before relaxing and in one cell of its face, in GaN, GaN at 0.9 Å, GaN at 2.8 Å", "LaSe ends, before relaxing and in one cell of its face, in LaSe, LaSe at 3.0 Å"], "other_endings": [], "bonding": "shortest distance across 2.48 Å (La–N, the film's atom first); contacts within 1.17 times their covalent radii and 0.7 Å of both atoms' shortest: La–N 9.1 per nm² at 2.48–3.04 Å, La–Ga 11.1 per nm² at 2.91–3.27 Å", "structure": {"cell_A": [[-6.365, 0.0, 0.0], [-3.182, -15.548, 0.0], [0.0, 0.0, 43.2]], "symbols": "Ga N Ga N Ga N Ga N Ga N Ga N Ga N Ga N Ga N Ga N Ga N Ga N Ga N Ga N Ga N Ga N Ga N Ga N Ga N Ga N Ga N Ga N Ga N Ga N Ga N Ga N Ga N Ga N Ga N Ga N Ga N Ga N Ga N Ga N Ga N Ga N Ga N Ga N Ga N Ga N Ga N Ga N Ga N Ga N Ga N Ga N Ga N Ga N Ga N Ga N Ga N Ga N Ga N Ga N Ga N Ga N Ga N Ga N Ga N Ga N Ga N Ga N Ga N Ga N Ga N Ga N Ga N Ga N Ga N Ga N Ga N Ga N Ga N Ga N Ga N Ga N Ga N Ga N Ga N Ga N Ga N Ga N Ga N Ga N La Se La Se La Se La Se La Se La Se La Se La Se La Se La Se La Se La Se La Se La Se La Se La Se La Se La Se La Se La Se", "substrate_atoms": 168, "positions_from_the_learned_potential_A": [[-3.18, -5.35, 7.28], [-3.18, -7.14, 7.02], [-4.77, -7.76, 7.82], [-4.77, -9.71, 7.9], [-4.77, -5.2, 9.8], [-4.77, -7.14, 9.74], [-6.36, -7.76, 10.65], [-6.37, -9.72, 10.66], [-3.18, -5.18, 12.5], [-3.18, -7.14, 12.5], [-4.77, -7.77, 13.42], [-4.77, -9.73, 13.42], [-4.77, -5.18, 15.25], [-4.77, -7.14, 15.25], [-6.36, -7.77, 16.17], [-6.36, -9.73, 16.17], [-3.18, -5.18, 18.01], [-3.18, -7.14, 18.01], [-4.77, -7.77, 18.93], [-4.77, -9.73, 18.93], [-4.75, -5.19, 20.75], [-4.78, -7.14, 20.77], [-6.37, -7.78, 21.65], [-6.37, -9.72, 21.71], [-3.19, -5.24, 23.62], [-3.2, -7.16, 23.51], [-4.82, -7.73, 24.46], [-4.76, -9.73, 24.56], [-3.18, -0.17, 7.28], [-3.18, -1.96, 7.02], [-4.77, -2.58, 7.82], [-4.77, -4.52, 7.9], [-4.77, -0.02, 9.8], [-4.77, -1.96, 9.74], [-6.36, -2.58, 10.65], [-6.37, -4.54, 10.66], [-3.18, -0.0, 12.5], [-3.18, -1.95, 12.5], [-4.77, -2.59, 13.42], [-4.77, -4.54, 13.42], [-4.77, -0.0, 15.25], [-4.77, -1.95, 15.25], [-6.36, -2.59, 16.17], [-6.36, -4.54, 16.17], [-3.18, -0.0, 18.01], [-3.18, -1.95, 18.01], [-4.77, -2.59, 18.93], [-4.77, -4.54, 18.93], [-7.92, -15.53, 20.75], [-4.75, -1.94, 20.78], [-6.37, -2.6, 21.56], [-6.37, -4.54, 21.62], [-6.37, -15.52, 23.67], [-3.17, -1.95, 23.64], [-4.83, -2.71, 24.2], [-4.83, -4.56, 24.49], [-6.37, -5.35, 7.28], [-6.36, -7.14, 7.02], [-1.59, -7.76, 7.82], [-7.96, -9.71, 7.9], [-1.59, -5.2, 9.8], [-1.59, -7.14, 9.74], [-3.18, -7.76, 10.65], [-3.18, -9.72, 10.66], [-6.36, -5.18, 12.5], [-6.36, -7.14, 12.5], [-7.96, -7.77, 13.42], [-7.96, -9.73, 13.42], [-1.59, -5.18, 15.25], [-1.59, -7.14, 15.25], [-3.18, -7.77, 16.17], [-3.18, -9.73, 16.17], [-6.36, -5.18, 18.01], [-6.36, -7.14, 18.01], [-7.96, -7.77, 18.93], [-7.96, -9.73, 18.93], [-1.62, -5.2, 20.75], [-1.6, -7.14, 20.77], [-3.19, -7.8, 21.68], [-3.18, -9.74, 21.72], [-6.38, -5.18, 23.4], [-6.4, -7.12, 23.52], [-1.61, -7.77, 24.49], [-7.97, -9.79, 24.6], [-6.37, -0.17, 7.28], [-6.36, -1.96, 7.02], [-1.59, -2.58, 7.82], [-1.59, -4.52, 7.9], [-1.59, -0.02, 9.8], [-1.59, -1.96, 9.74], [-3.18, -2.58, 10.65], [-3.18, -4.54, 10.66], [-6.36, -0.0, 12.5], [-6.36, -1.95, 12.5], [-1.59, -2.59, 13.42], [-1.59, -4.54, 13.42], [-1.59, -0.0, 15.25], [-1.59, -1.95, 15.25], [-3.18, -2.59, 16.17], [-3.18, -4.54, 16.17], [-6.36, -0.0, 18.01], [-6.36, -1.95, 18.01], [-1.59, -2.59, 18.93], [-1.59, -4.54, 18.93], [-4.8, -15.53, 20.75], [-1.61, -1.94, 20.77], [-3.18, -2.62, 21.65], [-3.19, -4.55, 21.74], [-9.54, -15.54, 23.38], [-6.38, -1.95, 23.43], [-1.53, -2.73, 24.22], [-1.56, -4.58, 24.49], [-3.18, -10.53, 7.28], [-3.18, -12.32, 7.02], [-4.77, -12.94, 7.82], [-4.77, -14.89, 7.9], [-4.77, -10.39, 9.8], [-4.77, -12.33, 9.74], [-6.36, -12.94, 10.65], [-6.37, -14.9, 10.66], [-3.18, -10.37, 12.5], [-3.18, -12.32, 12.5], [-4.77, -12.96, 13.42], [-4.77, -14.91, 13.42], [-4.77, -10.37, 15.25], [-4.77, -12.32, 15.25], [-6.36, -12.96, 16.17], [-6.36, -14.91, 16.17], [-3.18, -10.37, 18.01], [-3.18, -12.32, 18.01], [-4.77, -12.96, 18.93], [-4.77, -14.91, 18.93], [-4.77, -10.36, 20.77], [-4.78, -12.31, 20.78], [-6.37, -12.96, 21.68], [-6.36, -14.92, 21.76], [-3.17, -10.37, 23.58], [-3.13, -12.32, 23.46], [-4.71, -13.06, 24.12], [-4.68, -14.91, 24.46], [-6.37, -10.53, 7.28], [-6.36, -12.32, 7.02], [-7.95, -12.94, 7.82], [-7.96, -14.89, 7.9], [-7.96, -10.39, 9.8], [-7.96, -12.33, 9.74], [-3.18, -12.94, 10.65], [-3.18, -14.9, 10.66], [-6.36, -10.37, 12.5], [-6.36, -12.32, 12.5], [-7.96, -12.96, 13.42], [-7.96, -14.91, 13.42], [-7.96, -10.37, 15.25], [-7.96, -12.32, 15.25], [-3.18, -12.96, 16.17], [-3.18, -14.91, 16.17], [-6.36, -10.37, 18.01], [-6.36, -12.32, 18.01], [-7.96, -12.96, 18.93], [-7.96, -14.91, 18.93], [-7.96, -10.35, 20.77], [-7.93, -12.31, 20.77], [-3.16, -12.94, 21.62], [-3.18, -14.9, 21.6], [-6.35, -10.28, 23.56], [-6.35, -12.28, 23.61], [-7.99, -13.03, 24.51], [-8.05, -14.99, 24.42], [-6.54, -15.09, 35.91], [-3.35, -15.09, 36.18], [-3.35, -15.09, 33.08], [-6.53, -15.09, 33.05], [-6.5, -15.1, 30.06], [-3.3, -15.09, 29.95], [-3.08, -15.01, 26.48], [-6.42, -15.44, 27.23], [-6.54, -2.65, 35.91], [-3.35, -2.65, 36.18], [-3.35, -2.65, 33.08], [-6.53, -2.65, 33.05], [-6.51, -2.65, 30.08], [-3.33, -2.71, 30.02], [-3.27, -2.93, 27.01], [-6.46, -2.57, 27.0], [-6.54, -8.87, 35.91], [-3.35, -8.87, 36.18], [-3.35, -8.87, 33.08], [-6.53, -8.87, 33.05], [-6.56, -8.85, 30.16], [-3.36, -8.91, 29.99], [-3.34, -8.95, 26.65], [-6.5, -8.61, 27.33], [-3.35, -5.76, 35.91], [-6.53, -5.76, 36.18], [-6.53, -5.76, 33.08], [-3.35, -5.76, 33.05], [-3.33, -5.81, 30.11], [-6.51, -5.73, 29.97], [-6.43, -5.72, 26.39], [-3.28, -5.87, 27.21], [-3.35, -11.98, 35.91], [-6.53, -11.98, 36.18], [-6.53, -11.98, 33.08], [-3.35, -11.98, 33.05], [-3.41, -12.0, 30.06], [-6.62, -11.96, 29.9], [-6.6, -11.37, 26.51], [-3.61, -12.0, 27.09]], "relaxed_positions_A": [[-3.18, -5.35, 7.28], [-3.18, -7.14, 7.02], [-4.77, -7.76, 7.82], [-4.77, -9.71, 7.9], [-4.77, -5.2, 9.8], [-4.77, -7.14, 9.74], [-6.36, -7.76, 10.65], [-6.37, -9.72, 10.66], [-3.18, -5.18, 12.5], [-3.18, -7.14, 12.5], [-4.77, -7.77, 13.42], [-4.77, -9.73, 13.42], [-4.77, -5.18, 15.25], [-4.77, -7.14, 15.25], [-6.36, -7.77, 16.17], [-6.36, -9.73, 16.17], [-3.18, -5.18, 18.01], [-3.18, -7.14, 18.01], [-4.77, -7.77, 18.93], [-4.77, -9.73, 18.93], [-4.75, -5.2, 20.76], [-4.77, -7.14, 20.76], [-6.37, -7.77, 21.66], [-6.36, -9.72, 21.69], [-3.21, -5.23, 23.64], [-3.2, -7.16, 23.5], [-4.83, -7.72, 24.49], [-4.77, -9.74, 24.57], [-3.18, -0.17, 7.28], [-3.18, -1.96, 7.02], [-4.77, -2.58, 7.82], [-4.77, -4.52, 7.9], [-4.77, -0.02, 9.8], [-4.77, -1.96, 9.74], [-6.36, -2.58, 10.65], [-6.37, -4.54, 10.66], [-3.18, -0.0, 12.5], [-3.18, -1.95, 12.5], [-4.77, -2.59, 13.42], [-4.77, -4.54, 13.42], [-4.77, -0.0, 15.25], [-4.77, -1.95, 15.25], [-6.36, -2.59, 16.17], [-6.36, -4.54, 16.17], [-3.18, -0.0, 18.01], [-3.18, -1.95, 18.01], [-4.77, -2.59, 18.93], [-4.77, -4.54, 18.93], [-7.93, -15.54, 20.77], [-4.75, -1.94, 20.77], [-6.36, -2.6, 21.61], [-6.37, -4.53, 21.6], [-6.37, -15.53, 23.67], [-3.17, -1.96, 23.61], [-4.84, -2.67, 24.36], [-4.85, -4.58, 24.44], [-6.37, -5.35, 7.28], [-6.36, -7.14, 7.02], [-1.59, -7.76, 7.82], [-7.96, -9.71, 7.9], [-1.59, -5.2, 9.8], [-1.59, -7.14, 9.74], [-3.18, -7.76, 10.65], [-3.18, -9.72, 10.66], [-6.36, -5.18, 12.5], [-6.36, -7.14, 12.5], [-7.96, -7.77, 13.42], [-7.96, -9.73, 13.42], [-1.59, -5.18, 15.25], [-1.59, -7.14, 15.25], [-3.18, -7.77, 16.17], [-3.18, -9.73, 16.17], [-6.36, -5.18, 18.01], [-6.36, -7.14, 18.01], [-7.96, -7.77, 18.93], [-7.96, -9.73, 18.93], [-1.62, -5.2, 20.76], [-1.61, -7.14, 20.75], [-3.19, -7.79, 21.69], [-3.18, -9.74, 21.72], [-6.37, -5.18, 23.39], [-6.4, -7.12, 23.48], [-1.6, -7.75, 24.51], [-7.94, -9.78, 24.59], [-6.37, -0.17, 7.28], [-6.36, -1.96, 7.02], [-1.59, -2.58, 7.82], [-1.59, -4.52, 7.9], [-1.59, -0.02, 9.8], [-1.59, -1.96, 9.74], [-3.18, -2.58, 10.65], [-3.18, -4.54, 10.66], [-6.36, -0.0, 12.5], [-6.36, -1.95, 12.5], [-1.59, -2.59, 13.42], [-1.59, -4.54, 13.42], [-1.59, -0.0, 15.25], [-1.59, -1.95, 15.25], [-3.18, -2.59, 16.17], [-3.18, -4.54, 16.17], [-6.36, -0.0, 18.01], [-6.36, -1.95, 18.01], [-1.59, -2.59, 18.93], [-1.59, -4.54, 18.93], [-4.8, -15.54, 20.76], [-1.61, -1.94, 20.77], [-3.18, -2.62, 21.69], [-3.19, -4.55, 21.73], [-9.54, -15.56, 23.39], [-6.37, -1.96, 23.46], [-1.54, -2.73, 24.27], [-1.55, -4.6, 24.45], [-3.18, -10.53, 7.28], [-3.18, -12.32, 7.02], [-4.77, -12.94, 7.82], [-4.77, -14.89, 7.9], [-4.77, -10.39, 9.8], [-4.77, -12.33, 9.74], [-6.36, -12.94, 10.65], [-6.37, -14.9, 10.66], [-3.18, -10.37, 12.5], [-3.18, -12.32, 12.5], [-4.77, -12.96, 13.42], [-4.77, -14.91, 13.42], [-4.77, -10.37, 15.25], [-4.77, -12.32, 15.25], [-6.36, -12.96, 16.17], [-6.36, -14.91, 16.17], [-3.18, -10.37, 18.01], [-3.18, -12.32, 18.01], [-4.77, -12.96, 18.93], [-4.77, -14.91, 18.93], [-4.76, -10.36, 20.78], [-4.78, -12.32, 20.77], [-6.37, -12.96, 21.7], [-6.36, -14.91, 21.75], [-3.17, -10.35, 23.62], [-3.13, -12.31, 23.46], [-4.71, -13.04, 24.14], [-4.68, -14.9, 24.43], [-6.37, -10.53, 7.28], [-6.36, -12.32, 7.02], [-7.95, -12.94, 7.82], [-7.96, -14.89, 7.9], [-7.96, -10.39, 9.8], [-7.96, -12.33, 9.74], [-3.18, -12.94, 10.65], [-3.18, -14.9, 10.66], [-6.36, -10.37, 12.5], [-6.36, -12.32, 12.5], [-7.96, -12.96, 13.42], [-7.96, -14.91, 13.42], [-7.96, -10.37, 15.25], [-7.96, -12.32, 15.25], [-3.18, -12.96, 16.17], [-3.18, -14.91, 16.17], [-6.36, -10.37, 18.01], [-6.36, -12.32, 18.01], [-7.96, -12.96, 18.93], [-7.96, -14.91, 18.93], [-7.96, -10.35, 20.78], [-7.93, -12.31, 20.76], [-3.16, -12.95, 21.63], [-3.18, -14.9, 21.6], [-6.35, -10.26, 23.55], [-6.34, -12.28, 23.58], [-7.98, -13.01, 24.53], [-8.05, -14.98, 24.39], [-6.52, -14.99, 35.97], [-3.33, -14.99, 36.25], [-3.33, -15.0, 33.14], [-6.52, -15.0, 33.11], [-6.49, -14.99, 30.12], [-3.29, -15.0, 29.98], [-3.04, -14.94, 26.47], [-6.39, -15.23, 27.27], [-6.52, -2.56, 35.97], [-3.33, -2.56, 36.25], [-3.33, -2.56, 33.14], [-6.52, -2.56, 33.11], [-6.48, -2.55, 30.09], [-3.31, -2.58, 30.08], [-3.27, -2.71, 27.05], [-6.48, -2.5, 27.06], [-6.52, -8.78, 35.97], [-3.33, -8.78, 36.25], [-3.33, -8.78, 33.14], [-6.52, -8.78, 33.11], [-6.53, -8.75, 30.19], [-3.34, -8.81, 30.02], [-3.33, -8.82, 26.72], [-6.5, -8.54, 27.37], [-3.34, -5.67, 35.97], [-6.52, -5.67, 36.25], [-6.51, -5.67, 33.14], [-3.33, -5.67, 33.11], [-3.31, -5.72, 30.14], [-6.49, -5.63, 30.02], [-6.42, -5.65, 26.39], [-3.26, -5.69, 27.27], [-3.34, -11.89, 35.97], [-6.52, -11.89, 36.25], [-6.51, -11.89, 33.14], [-3.33, -11.89, 33.11], [-3.38, -11.91, 30.09], [-6.57, -11.87, 29.97], [-6.58, -11.28, 26.44], [-3.57, -11.91, 27.12]], "largest_force_eV_per_A": 0.076}, "run_times": ["structure search with the learned potential PET-MAD and D3 (208 atoms): 380 s on 16 vCPUs (AMD EPYC).", "r²SCAN+rVV10 potentials and edges of a bulk crystal in our DFT code (4 atoms): 6 s on 16 vCPUs (Intel Xeon).", "HSE06 band edges of a bulk crystal in our DFT code (4 atoms): 9 s on 16 vCPUs (Intel Xeon).", "r²SCAN+rVV10 relaxation of a slab in our DFT code, 3 runs (40 to 208 atoms): 40 to 1,548 s each on 16 vCPUs (Intel Xeon).", "r²SCAN+rVV10 single point of a slab in our DFT code (208 atoms): 365 s on 60 vCPUs (Intel Xeon).", "r²SCAN+rVV10 single point of a slab in our DFT code, 2 runs (40 to 168 atoms): 29 to 185 s each on 16 vCPUs (AMD EPYC, Intel Xeon)."]}